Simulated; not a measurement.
{"series": "Wet etching by HF₂⁻ with NH₄⁺, with 3 further water molecules: SiF₃ bound to SiH₃ through a bridge", "what_changes": "the bridge", "about": "These values are gathered from the members' own records, and the series may have further members that aren't given here. A pair of members is compared in the methods that have both. The methods disagree on it if two put it in opposite orders, each by more than any stated margin, and it's otherwise too close to tell if one is within that margin. Signs are counted likewise. A percentage is null where the mean size is within the margin. Agreement between methods doesn't show that they're right.", "quantities": [{"quantity": "the free-energy barrier at 25 °C, in kJ/mol, as the largest rise from the separate reactants, their complex or an intermediate", "methods_and_checks": ["Each cluster is a free molecule, whose name gives the bond that breaks after a dash, or as atoms 1 and 2 of its SMILES, and one step's rate isn't a film's etch rate. The functionals' values are def2-TZVPD single points by PySCF 2.15.1, in SMD water unless another continuum is named, on B3LYP-D4's structures, which a learned potential proposed, and with B3LYP-D4's vibrations. Any CCSD(T) is Psi4 1.11's DLPNO, with MP2's correction to the basis limit and ωB97M-V's solvation. The separate reactants are the cluster alone, and the etchant with its waters, each at 1 mol/L but for water, which is pure. Every method's barrier is along the path whose top is the lowest found by ωB97M-V, though it may start from a minimum beside that path, and every method's highest free energy is on that same path, which needn't be the lowest by the other methods. These calculations missed their check against measurements. ωB97M-V's barriers are 13 kJ/mol (17%) off on average for molecules in water, and order 49 of 53 clearly different pairs rightly, but its differences are about as far off as the measured ones are large. Against films' etch rates it's 27 kJ/mol (30%) off for Si, Ge and their compounds, and 44 (54%) too low for metals' oxides. It orders only 24 of 35 clear pairs of films rightly, and wrongly makes nitride faster than silica in dilute HF, and Ge slower than Si in H₂O₂.", "The etchant's parts start together, and the cost of bringing them together from a dilute bath is left out."], "members": [{"member": "SiF₃–OSiH₃", "note": "Associative. Its zero leaves out the coming together of HF₂⁻ and NH₄⁺ from a dilute bath, whose free energy is +11 kJ/mol by ωB97M-V at 1 mol/L, from three waters round each.", "ωB97M-V": 21.1, "PBE0-D3(BJ)": 29.1, "r²SCAN-D4": 21.9, "LC-ωPBE-D3(BJ)": 28.6, "ωB97M-V in C-PCM": 29.3}, {"member": "SiF₃–NHSiH₃", "note": "Associative. Its zero leaves out the coming together of HF₂⁻ and NH₄⁺ from a dilute bath, whose free energy is +11 kJ/mol by ωB97M-V at 1 mol/L, from three waters round each. Its record lists a doubt.", "ωB97M-V": 33.6, "PBE0-D3(BJ)": 32.1, "r²SCAN-D4": 34.2, "LC-ωPBE-D3(BJ)": 37.6, "ωB97M-V in C-PCM": 37.5}, {"member": "SiF₃–N(SiH₃)₂", "note": "Associative. Its zero leaves out the coming together of HF₂⁻ and NH₄⁺ from a dilute bath, whose free energy is +11 kJ/mol by ωB97M-V at 1 mol/L, from three waters round each. Its record lists a doubt.", "ωB97M-V": 28.6, "PBE0-D3(BJ)": 36.5, "r²SCAN-D4": 28.8, "LC-ωPBE-D3(BJ)": 33.0, "ωB97M-V in C-PCM": 35.2}], "agreement": {"margin": 4.0, "all methods": {"on_each_member's_sign": {"agree": 3, "disagree": 0}, "on_each_pair's_order": {"agree": 1, "disagree": 1, "too_close_to_tell": 1}}, "PBE0-D3(BJ) against ωB97M-V": {"on_each_member's_sign": {"agree": 3, "disagree": 0}, "on_each_pair's_order": {"agree": 1, "disagree": 1, "too_close_to_tell": 1}, "mean_difference": 4.8, "mean_absolute_difference_as_percent_of_the_mean_size": 20.9, "mean_absolute_difference_in_changes_between_members_as_percent_of_their_mean_size": 76.0}, "r²SCAN-D4 against ωB97M-V": {"on_each_member's_sign": {"agree": 3, "disagree": 0}, "on_each_pair's_order": {"agree": 3, "disagree": 0}, "mean_difference": 0.533, "mean_absolute_difference_as_percent_of_the_mean_size": 1.9, "mean_absolute_difference_in_changes_between_members_as_percent_of_their_mean_size": 4.8}, "LC-ωPBE-D3(BJ) against ωB97M-V": {"on_each_member's_sign": {"agree": 3, "disagree": 0}, "on_each_pair's_order": {"agree": 3, "disagree": 0}, "mean_difference": 5.3, "mean_absolute_difference_as_percent_of_the_mean_size": 19.1, "mean_absolute_difference_in_changes_between_members_as_percent_of_their_mean_size": 28.0}, "ωB97M-V in C-PCM against ωB97M-V": {"on_each_member's_sign": {"agree": 3, "disagree": 0}, "on_each_pair's_order": {"agree": 2, "disagree": 0, "too_close_to_tell": 1}, "mean_difference": 6.23, "mean_absolute_difference_as_percent_of_the_mean_size": 22.4, "mean_absolute_difference_in_changes_between_members_as_percent_of_their_mean_size": 34.4}}}, {"quantity": "the path's highest free energy above the separate reactants at 25 °C, in kJ/mol", "methods_and_checks": ["Each cluster is a free molecule, whose name gives the bond that breaks after a dash, or as atoms 1 and 2 of its SMILES, and one step's rate isn't a film's etch rate. The functionals' values are def2-TZVPD single points by PySCF 2.15.1, in SMD water unless another continuum is named, on B3LYP-D4's structures, which a learned potential proposed, and with B3LYP-D4's vibrations. Any CCSD(T) is Psi4 1.11's DLPNO, with MP2's correction to the basis limit and ωB97M-V's solvation. The separate reactants are the cluster alone, and the etchant with its waters, each at 1 mol/L but for water, which is pure. Every method's barrier is along the path whose top is the lowest found by ωB97M-V, though it may start from a minimum beside that path, and every method's highest free energy is on that same path, which needn't be the lowest by the other methods. These calculations missed their check against measurements. ωB97M-V's barriers are 13 kJ/mol (17%) off on average for molecules in water, and order 49 of 53 clearly different pairs rightly, but its differences are about as far off as the measured ones are large. Against films' etch rates it's 27 kJ/mol (30%) off for Si, Ge and their compounds, and 44 (54%) too low for metals' oxides. It orders only 24 of 35 clear pairs of films rightly, and wrongly makes nitride faster than silica in dilute HF, and Ge slower than Si in H₂O₂.", "The etchant's parts start together, and the cost of bringing them together from a dilute bath is left out."], "members": [{"member": "SiF₃–OSiH₃", "ωB97M-V": 21.1, "PBE0-D3(BJ)": 29.1, "r²SCAN-D4": 19.2, "LC-ωPBE-D3(BJ)": 28.6, "ωB97M-V in C-PCM": 29.3}, {"member": "SiF₃–NHSiH₃", "ωB97M-V": 29.9, "PBE0-D3(BJ)": 27.6, "r²SCAN-D4": 27.4, "LC-ωPBE-D3(BJ)": 27.6, "ωB97M-V in C-PCM": 34.4}, {"member": "SiF₃–N(SiH₃)₂", "ωB97M-V": 28.6, "PBE0-D3(BJ)": 36.5, "r²SCAN-D4": 28.8, "LC-ωPBE-D3(BJ)": 33.0, "ωB97M-V in C-PCM": 35.2}], "agreement": {"margin": 4.0, "all methods": {"on_each_member's_sign": {"agree": 3, "disagree": 0}, "on_each_pair's_order": {"agree": 1, "disagree": 0, "too_close_to_tell": 2}}, "PBE0-D3(BJ) against ωB97M-V": {"on_each_member's_sign": {"agree": 3, "disagree": 0}, "on_each_pair's_order": {"agree": 1, "disagree": 0, "too_close_to_tell": 2}, "mean_difference": 4.53, "mean_absolute_difference_as_percent_of_the_mean_size": 22.9, "mean_absolute_difference_in_changes_between_members_as_percent_of_their_mean_size": 117.0}, "r²SCAN-D4 against ωB97M-V": {"on_each_member's_sign": {"agree": 3, "disagree": 0}, "on_each_pair's_order": {"agree": 2, "disagree": 0, "too_close_to_tell": 1}, "mean_difference": -1.4, "mean_absolute_difference_as_percent_of_the_mean_size": 5.8, "mean_absolute_difference_in_changes_between_members_as_percent_of_their_mean_size": 30.7}, "LC-ωPBE-D3(BJ) against ωB97M-V": {"on_each_member's_sign": {"agree": 3, "disagree": 0}, "on_each_pair's_order": {"agree": 1, "disagree": 0, "too_close_to_tell": 2}, "mean_difference": 3.2, "mean_absolute_difference_as_percent_of_the_mean_size": 17.8, "mean_absolute_difference_in_changes_between_members_as_percent_of_their_mean_size": 111.4}, "ωB97M-V in C-PCM against ωB97M-V": {"on_each_member's_sign": {"agree": 3, "disagree": 0}, "on_each_pair's_order": {"agree": 2, "disagree": 0, "too_close_to_tell": 1}, "mean_difference": 6.43, "mean_absolute_difference_as_percent_of_the_mean_size": 24.2, "mean_absolute_difference_in_changes_between_members_as_percent_of_their_mean_size": 42.0}}}]}